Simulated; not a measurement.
{"series": "Pairs of B on a site of Ge with a defect on a site of Si in SiGe ordered as zinc blende, at the charge 0", "what_changes": "the partner", "about": "These values are gathered from the members' own records, and the series may have further members that aren't given here. A pair of members is compared in the methods that have both. The methods disagree on it if two put it in opposite orders, each by more than any stated margin, and it's otherwise too close to tell if one is within that margin. Signs are counted likewise. A percentage is null where the mean size is within the margin. Agreement between methods doesn't show that they're right.", "quantities": [{"quantity": "the relaxation volume, in Å³", "methods_and_checks": ["Plane-wave PAW DFT, from supercells' stresses, with each method on its own lattice. Against measurements, and as a share of their mean size, HSE06 missed the volumes of 12 dopants in Si, Ge, GaAs and diamond by 20% on average, the pressure shifts of 16 levels in Si, Ge, GaAs and InP by 19%, and the traceless dipoles of 6 defects in Si and diamond by 26%, with every clear sign right. Most of those levels' shifts are largely the band's own. No other host was checked, and so no oxide or nitride."], "members": [{"member": "P on a site of Si", "HSE06": -24.1, "DD-r²SCAN": -23.1, "r²SCAN": -23.2}, {"member": "Sb on a site of Si", "HSE06": -8.9, "DD-r²SCAN": -8.0, "r²SCAN": -8.0}, {"member": "a vacancy of Si", "HSE06": -23.1, "DD-r²SCAN": -22.1, "r²SCAN": -22.4}], "agreement": {"margin": 0.7, "all methods": {"on_each_member's_sign": {"agree": 3, "disagree": 0}, "on_each_pair's_order": {"agree": 3, "disagree": 0}}, "DD-r²SCAN against HSE06": {"on_each_member's_sign": {"agree": 3, "disagree": 0}, "on_each_pair's_order": {"agree": 3, "disagree": 0}, "mean_difference": 0.967, "mean_absolute_difference_as_percent_of_the_mean_size": 5.2, "mean_absolute_difference_in_changes_between_members_as_percent_of_their_mean_size": 0.7}, "r²SCAN against HSE06": {"on_each_member's_sign": {"agree": 3, "disagree": 0}, "on_each_pair's_order": {"agree": 3, "disagree": 0}, "mean_difference": 0.833, "mean_absolute_difference_as_percent_of_the_mean_size": 4.5, "mean_absolute_difference_in_changes_between_members_as_percent_of_their_mean_size": 1.3}}}]}